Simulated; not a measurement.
{"material": "P6₃/mmc Co(0001) on Fm-3m SrCl₂(111)", "family": "metals on semiconductors and insulators", "design": {"substrate": "SrCl2", "film": "Co", "fit": 1}, "method": "One abrupt interface between two stoichiometric slabs in vacuum, at 0 K, with the film strained to the substrate. Indices are on the axes of each space group's standard setting. Each crystal was relaxed beforehand in r²SCAN+rVV10 in VASP. The learned potential PET-MAD ranked its faces and endings, and with D3 chose the arrangement, and but for magnetic metals and some other magnets set the film's thinning and inner displacements and each slab's far face, which DFT holds as they are. r²SCAN+rVV10 in our DFT code (PAW, 480 eV, dipole correction) relaxed up to 6 Å on each side of the interface, and the same atoms of each slab alone, for up to three pairs of endings. The values are those of the pair with the highest work of separation less the cost of its two cuts, which is the potential's less what the bare slabs gain in DFT. Band edges are those of the unstrained bulk crystals in HSE06, plus any spin–orbit shift from r²SCAN in VASP, lined up by the atoms' potentials in each slab's middle, and followed to the interface along any field there.", "check_against_measurements": {"summary": "The barriers were compared with published measurements on 249 pairs, whatever face was measured and with a pair's two barriers related by its measured gap, and were 0.45 eV off for electrons and 0.53 for holes (root mean square), with the largest misses on wide gaps. Their differences between two substrates under one metal beat predicting none, though for electrons only narrowly without the gaps of over 5 eV, but those between two metals on one substrate didn't: they were 0.44 eV off against 0.38, though 70% of those measured at 0.2 eV or more had the right sign. The works were compared with those of 62 pairs, mostly from liquid drops on ceramics or glass and then raised by 28% (the median by which the solid metals' calculated surface energies exceed their liquids' measured surface tensions), and were 0.76 J/m² too high on average, most of all on nitrides, SiC and diamond, and their differences were worse than predicting none (1.04 against 0.54 J/m²). The dipole is unchecked. Where two metals' barriers were calculated to differ by 0.65 eV or more, the measured difference was typically a third of that, so a ranking of metals is the calculation's, and may not hold in real contacts. The 25 electron barriers that were calculated at 0.6 eV or less, with 1.5 eV or more for holes, were 0.5 eV too low on average. About a fifth of the library was added after this comparison: most of its magnets, ordered alloys and semimetals, every crystal of over 24 atoms, and those with Pr, Nd or a noble gas. Eleven electron barriers with those metals, seven of them Cr's, were then 0.77 eV off, or 0.43 without Cr on BN, which was 2.2 eV too low. Three more were stopped unfinished.", "properties": {"electron barrier": {"bar": "missed, with an error in a change of substrate of 0.63 eV, against a bar of 0.40 and 1.31 for predicting no change", "least_change_taken_as_resolved": "0.65 eV"}, "hole barrier": {"bar": "missed, with an error in a change of substrate of 0.80 eV, against a bar of 0.40 and 1.71 for predicting no change", "least_change_taken_as_resolved": "0.8 eV"}}, "failed": {"a barrier's change between two metals on one substrate": "an error of 0.44 eV, against a bar of 0.40 and 0.38 for predicting no change", "work of separation": "an error in a change of 1.04 J/m², against a bar of 0.45 and 0.54 for predicting no change"}}, "known_limit": "Against measurements of liquid metals on crystals with a gap, this method's works of separation did worse than predicting no change. They are those of ideal, clean faces, and can be many times the measured ones, above all on diamond, SiC and nitrides. Our DFT code often warns that a k-mesh, which is shifted off Γ, lacks the crystal's symmetry. For 107 bulk crystals with that warning, the HSE06 gaps were within 0.1 eV of VASP's. Its effect on the slabs is untested.", "warnings": ["Nothing tests how far the two crystals would react in time, or whether this interface could be grown. Other faces, endings or oxygen contents can give very different values."], "substrate": {"formula": "SrCl2", "space_group": "Fm-3m", "lattice_lengths_A": [6.962, 6.962, 6.962], "face": "(111)", "cells_in_the_ending": 1, "outer_planes_before_relaxing": "Cl, Sr at 1.0 Å, Cl at 2.0 Å", "on_the_relaxed_bare_face": "each element's outermost atom lies at a depth of 0.0 Å for Cl and 1.1 Å for Sr", "hse06_gap_eV": 6.65, "r2scan_rvv10_gap_without_spin_orbit_coupling_eV": 5.85, "spin_orbit_coupling_included": true, "bare_ionisation_energy_eV": 7.99, "bare_electron_affinity_eV": 1.35}, "film": {"formula": "Co", "space_group": "P6_3/mmc", "lattice_lengths_A": [2.466, 2.466, 4.003], "face": "(0001)", "cells_in_the_ending": 1, "outer_planes_before_relaxing": "Co, Co at 2.0 Å", "note": "The lattice lengths are the unstrained crystal's, and the bare levels the strained film's.", "bare_work_function_eV": 5.1}, "fit": "4 cells of Co(0001) on 1 of SrCl₂(111), with [1-210] along [10-1], in 21.0 Å² and 39 atoms; the film is strained by −0.2% and −0.2% in the plane and +0.2% along its normal", "values": {"electron_barrier_eV": 2.54, "hole_barrier_eV": 4.11, "work_of_separation_J_per_m2": 0.57, "shortest_distance_across_A": 2.61, "interface_dipole_eV": 1.21}, "standard_errors": {}, "definitions": {"electron_barrier_eV": "The substrate's conduction edge less the Fermi level.", "hole_barrier_eV": "The Fermi level less the substrate's valence edge.", "work_of_separation_J_per_m2": "The energy to part the interface into two relaxed slabs, with the film still strained.", "shortest_distance_across_A": "The shortest distance between an atom of the substrate and one of the film.", "interface_dipole_eV": "How far joining raises the film's levels against the substrate's, from where a common vacuum level puts them."}, "search": ["the learned potential PET-MAD, with D3's dispersion, relaxed 32 placings, and has a work of separation of 0.84 J/m² for this one", "SrCl₂ ends, before relaxing and in one cell of its face, in Cl, Sr at 1.0 Å, Cl at 2.0 Å", "Co ends, before relaxing and in one cell of its face, in Co, Co at 2.0 Å", "the potential has no spin, and was given Ni in place of Co", "in the search, ferromagnetic Co kept its bulk's structure throughout"], "other_endings": [], "bonding": "shortest distance across 2.61 Å (Co–Cl, the film's atom first); contacts within 1.17 times their covalent radii and 0.7 Å of both atoms' shortest: Co–Cl 14.3 per nm² at 2.61 Å", "structure": {"cell_A": [[4.923, 0.0, 0.0], [-2.461, 4.263, 0.0], [0.0, 0.0, 43.2]], "symbols": "Cl Sr Cl Cl Sr Cl Cl Sr Cl Cl Sr Cl Cl Sr Cl Co Co Co Co Co Co Co Co Co Co Co Co Co Co Co Co Co Co Co Co Co Co Co Co", "substrate_atoms": 15, "positions_from_the_learned_potential_A": [[2.46, 1.42, 6.58], [-0.0, 2.84, 7.68], [0.0, 0.0, 8.68], [-0.0, 2.84, 10.68], [0.0, 0.0, 11.68], [2.46, 1.42, 12.68], [0.0, 0.0, 14.69], [2.46, 1.42, 15.7], [0.0, 2.84, 16.7], [2.46, 1.42, 18.71], [-0.0, 2.84, 19.72], [4.92, 0.0, 20.74], [-0.0, 2.85, 22.78], [0.0, 0.0, 23.71], [2.46, 1.43, 24.7], [1.22, 2.13, 36.62], [1.22, 0.71, 34.61], [1.22, 2.13, 32.61], [1.22, 0.71, 30.6], [1.22, 2.13, 28.6], [1.22, 0.71, 26.59], [2.45, 4.26, 36.62], [2.45, 2.84, 34.61], [2.45, 4.26, 32.61], [2.45, 2.84, 30.6], [2.45, 4.26, 28.6], [2.45, 2.84, 26.59], [3.68, 2.13, 36.62], [3.68, 0.71, 34.61], [3.68, 2.13, 32.61], [3.68, 0.71, 30.6], [3.68, 2.13, 28.6], [3.68, 0.71, 26.59], [-0.02, 4.26, 36.62], [-0.02, 2.84, 34.61], [-0.02, 4.26, 32.61], [-0.02, 2.84, 30.6], [-0.02, 4.26, 28.6], [-0.02, 2.84, 26.59]], "relaxed_positions_A": [[2.46, 1.42, 6.58], [-0.0, 2.84, 7.68], [0.0, 0.0, 8.68], [-0.0, 2.84, 10.68], [0.0, 0.0, 11.68], [2.46, 1.42, 12.68], [0.0, 0.0, 14.69], [2.46, 1.42, 15.7], [0.0, 2.84, 16.7], [2.46, 1.42, 18.71], [0.0, 2.84, 19.72], [4.92, 0.0, 20.66], [-0.01, 2.84, 22.68], [-0.01, -0.0, 23.61], [2.45, 1.42, 24.48], [1.21, 2.14, 36.65], [1.21, 0.71, 34.65], [1.21, 2.14, 32.64], [1.2, 0.72, 30.67], [1.23, 2.13, 28.61], [1.22, 0.71, 26.67], [2.44, 4.27, 36.65], [2.44, 2.85, 34.65], [2.44, 4.27, 32.64], [2.43, 2.85, 30.67], [2.46, 4.26, 28.61], [2.45, 2.84, 26.67], [3.67, 2.14, 36.65], [3.67, 0.71, 34.65], [3.67, 2.14, 32.64], [3.67, 0.72, 30.67], [3.69, 2.13, 28.61], [3.68, 0.71, 26.67], [-0.02, 4.27, 36.65], [-0.02, 2.85, 34.65], [-0.02, 4.27, 32.64], [-0.03, 2.85, 30.66], [-0.0, 4.26, 28.61], [-0.01, 2.84, 26.74]], "largest_force_eV_per_A": 0.03}, "run_times": ["structure search with the learned potential PET-MAD and D3 (39 atoms): 90 s on 16 vCPUs (AMD EPYC).", "r²SCAN+rVV10 potentials and edges of a bulk crystal in our DFT code (3 atoms): 4 s on 16 vCPUs (AMD EPYC).", "HSE06 band edges of a bulk crystal in our DFT code (3 atoms): 5 s on 16 vCPUs (AMD EPYC).", "r²SCAN+rVV10 relaxation of a slab in our DFT code, 3 runs (15 to 39 atoms): 11 to 382 s each on 16 vCPUs (AMD EPYC, Intel Xeon).", "r²SCAN+rVV10 single point of a slab in our DFT code, 3 runs (15 to 39 atoms): 22 to 334 s each on 16 vCPUs (AMD EPYC, Intel Xeon)."]}